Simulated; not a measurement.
{"formula": "Pd3Ga2S2", "space_group": "R-3m", "property": "Bader charges", "method": {"name": "r²SCAN, with Bader's analysis of the density", "program": "our DFT code", "known_error": "In our tests on over 100 crystals, our DFT code's and VASP's mean charges of an element differed by 0.01 e in the median, and by about 0.3 e at most, in perchlorates, where our DFT code's match a calculation with all the electrons."}, "notes": ["A Bader charge is not an oxidation state: in a salt it's usually smaller, and in an alloy it also counts how the atoms share the space.", "Our own script averages the atoms' charges, and gives any maximum of the density on a bond between two like atoms of a non-metal or metalloid to those atoms.", "Electrons between the atoms, as in an electride, count as an atom's unless the density has a maximum there."], "values": {"mean_charges_e": {"Pd": -0.07, "Ga": 0.66, "S": -0.55}, "mean_basin_volumes_Å3": {"Pd": 16.8, "Ga": 15.3, "S": 19.3}}, "structure": {"cell": {"a": 5.66, "c": 12.917}, "sites": [["Pd", "9d", 0.5, 0, 0.5], ["Ga", "3a", 0, 0, 0], ["Ga", "3b", 0, 0, 0.5], ["S", "6c", 0, 0, 0.2945]], "relaxed_in": "r²SCAN", "starting_structure": "a guess, made by putting other elements into a known structure and scaling its cell"}, "ground_state": {"method": "r²SCAN", "program": "our DFT code", "energy_above_hull_meV_per_atom": 251, "magnetic_order": "none"}, "run_times": {"this_property": ["Our DFT code, r²SCAN single point with Bader charges (7 atoms, 9×9×9 k-mesh): 16 s on 4 vCPUs (AMD EPYC)."]}}